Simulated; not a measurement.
{"formula": "Cs3OsO5", "space_group": "Cmcm", "property": "effective masses", "method": {"name": "r²SCAN without spin–orbit coupling or phonons, as the bare bands' conductivity masses, averaged over each edge's carriers at 300 K", "program": "The DFT code and BoltzTraP2 26.3.1"}, "notes": ["A carrier's mass is the harmonic mean over directions.", "The distance to the next band is the least at one k-point, among the states within 0.1 eV of the edge.", "Spin–orbit coupling on its heavy atoms can change the masses markedly.", "The moments are held in their order, which a real crystal may have lost at 300 K. Another order, even of nearly the same energy, can halve or double a heavy mass.", "Values are capped at 50 mₑ. A heavier mass is only rough, and the interpolation's noise can make it far too light.", "Coordinates of k are in the reciprocal axes of the conventional cell.", "The remaining notes are on the crystal's structure and ground state.", "The magnetic orders were compared without spin–orbit coupling, which is strong on Os, and can change which is lowest.", "r²SCAN can choose the wrong magnetic order, or give one to a crystal that really has none."], "caution": "Some of these results are doubtful; see the notes after them.", "structure": {"cell": {"a": 9.757, "b": 8.721, "c": 9.121}, "sites": [["Cs", "4c", 0, 0.2014, 0.25], ["Cs", "8e", 0.2723, 0, 0], ["Os", "4c", 0, 0.7475, 0.25], ["O", "4c", 0, 0.5392, 0.25], ["O", "8f", 0, 0.1608, 0.5758], ["O", "8g", 0.1924, 0.7452, 0.25]], "relaxed_in": "r²SCAN", "starting_structure": "a guess, made by putting other elements into another crystal's structure, and relaxing or resizing it with learned potentials"}, "values": {"electron_mass_mₑ": 3.8, "electron_masses_by_direction_mₑ": {"along a": 3.5, "along c": 3.6, "along b": 4.2}, "electron_density_of_states_mass_mₑ": 2.8, "effective_density_of_conduction_states_at_300_K_per_cm3": 1.2e+20, "conduction_bottom_at": "zone-boundary point k = (1, 0, 0)", "distance_to_the_next_conduction_band_of_its_spin_eV": 0.26, "hole_mass_mₑ": 20, "hole_masses_by_direction_mₑ": {"along a": 12, "along b": 14, "along c": "over 50"}, "hole_density_of_states_mass_mₑ": 12, "effective_density_of_valence_states_at_300_K_per_cm3": 1e+21, "valence_top_at": "zone-boundary point k = (1, 0, 0.5)", "distance_to_the_next_valence_band_of_its_spin_eV": 1.59}, "ground_state": {"method": "r²SCAN", "program": "dft", "energy_above_hull_meV_per_atom": 0, "magnetic_order": "antiferromagnetic"}, "notes_on_the_results": {"notes": ["The valence band comes within 0.02 eV of its top at the zone-boundary point k = (1, 0, 0) too.", "Holes, whose edge lies at the zone-boundary point k = (1, 0, 0.5): 12.3 mₑ along a, 14.3 along b and 950 along c, with a harmonic mean of 19.7. Their band comes within 0.02 eV of that edge at the zone-boundary point k = (1, 0, 0), where the gap counts as direct. Their density-of-states mass, with all bands and valleys, is 11.8 mₑ. At the edge's own wavevector, the next band of its spin lies 1.80 eV lower. Among the states within 0.1 eV of the edge, that vertical distance falls to about 1.59 eV.", "The gap of these bands, 0.26 eV, is well under HSE06's, 1.47, but HSE06 can overstate the gaps of such compounds, so either may be the nearer.", "The real crystal may be a metal, without these band edges.", "The remaining notes are on the crystal's structure and ground state.", "Without a U, the gap in r²SCAN of a compound with moments on an open d shell can be several times too narrow."], "on_the_method": {"known_error": "We have no test on magnets or on bands as narrow as its electrons' and holes', whose masses depend strongly on the functional, and whose real carriers often hop as small polarons."}}, "run_times": {"this_property": ["r²SCAN single point with band energies, 4 runs (18 atoms, 108 k-points, spin-polarised): from 36 s (bands at 32 k-points) to 2.8 min (bands at 320 k-points) on 16 vCPUs, summing to 5.3 min.", "BoltzTraP2, band interpolation and Boltzmann transport (18 atoms, 6 bands, 72 irreducible k-points): 4 s on 4 vCPUs (AMD EPYC).", "Together these used 85 vCPU-minutes."]}}